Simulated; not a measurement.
{"material": "P6₃mc BeO(10-10) on P4/nmm Bi₂OS₂(001)", "family": "junctions of semiconductors and insulators", "design": {"substrate": "Bi2OS2", "film": "BeO", "fit": 1}, "method": "One abrupt interface between two stoichiometric slabs in vacuum, at 0 K, with the film strained to the substrate. Indices are on the axes of each space group's standard setting. Each crystal was relaxed beforehand in r²SCAN+rVV10 in VASP. The learned potential PET-MAD ranked its faces and endings, and with D3 chose the arrangement, and but for magnetic metals and some other magnets set the film's thinning and inner displacements and each slab's far face, which DFT holds as they are. r²SCAN+rVV10 in our DFT code (PAW, 480 eV, dipole correction) relaxed up to 6 Å on each side of the interface, and the same atoms of each slab alone, for up to three pairs of endings. The values are those of the pair with the highest work of separation less the cost of its two cuts, which is the potential's less what the bare slabs gain in DFT. Band edges are those of the unstrained bulk crystals in HSE06, plus any spin–orbit shift, lined up by the atoms' potentials in each slab's middle, and followed to the interface along any field there. The spin–orbit shifts of Bi₂OS₂ are HSE06's own, on that build. They're how far the whole zone's edges move, against the mean potential, when the coupling is turned on.", "check_against_measurements": {"summary": "The valence offsets were compared with published measurements on 103 pairs, whatever face was measured, and the conduction offsets on 40, many of them derived from measured gaps. They were 0.91 and 0.93 eV off (root mean square). Half of the valence offsets were within 0.38 eV, but 19 missed by over 1 eV, and the worst by 3.9 eV. Sorted afterwards, those with a face that is said to be made neutral by a partly filled plane, or with a warning of a field, did no better than predicting no change, and those with a gap of over 6 eV were about 1.2 eV off. The work and the dipole are unchecked. About a fifth of the library was added after this comparison: most of its magnets, ordered alloys and semimetals, every crystal of over 24 atoms, and those with Pr, Nd or a noble gas.", "properties": {"valence offset": {"bar": "missed, with a mean error in a change of 0.92 eV, against a bar of 0.35 and 1.76 for predicting no change", "least_change_taken_as_resolved": "0.95 eV"}, "conduction offset": {"bar": "missed, with a mean error in a change of 0.70 eV, against a bar of 0.35 and 1.42 for predicting no change", "least_change_taken_as_resolved": "0.95 eV"}}}, "warnings": ["Nothing tests how far the two crystals would react in time, or whether this interface could be grown. Other faces, endings or oxygen contents can give very different values."], "caution": "Some of these results are doubtful; see the notes after them.", "substrate": {"formula": "Bi2OS2", "space_group": "P4/nmm", "lattice_lengths_A": [3.951, 3.951, 13.92], "face": "(001)", "cells_in_the_ending": 1, "outer_planes_before_relaxing": "S, Bi at 0.4 Å, S at 2.9 Å", "on_the_relaxed_bare_face": "each element's outermost atom lies at a depth of 0.0 Å for S, 0.3 Å for Bi and 5.4 Å for O", "hse06_gap_eV": 0.66, "r2scan_rvv10_gap_without_spin_orbit_coupling_eV": 1.16, "spin_orbit_coupling_included": true, "bare_ionisation_energy_eV": 5.43, "bare_electron_affinity_eV": 4.76}, "film": {"formula": "BeO", "space_group": "P6_3mc", "lattice_lengths_A": [2.689, 2.689, 4.366], "face": "(10-10)", "cells_in_the_ending": 1, "outer_planes_before_relaxing": "BeO, BeO at 0.8 Å, BeO at 2.3 Å", "on_the_relaxed_bare_face": "each element's outermost atom lies at a depth of 0.0 Å for O and 0.2 Å for Be", "note": "The lattice lengths are the unstrained crystal's, and the bare levels the strained film's.", "hse06_gap_eV": 9.59, "r2scan_rvv10_gap_without_spin_orbit_coupling_eV": 8.51, "spin_orbit_coupling_included": false, "bare_ionisation_energy_eV": 8.46, "bare_electron_affinity_eV": -1.13}, "fit": "4 cells of BeO(10-10) on 3 of Bi₂OS₂(001), with [1-210] along [110], in 46.8 Å² and 172 atoms; the film is strained by +3.9% and −4.0% in the plane and −0.3% along its normal", "values": {"valence_offset_eV": -2.94, "conduction_offset_eV": 5.99, "work_of_separation_J_per_m2": 0.4, "shortest_distance_across_A": 2.51, "interface_dipole_eV": 0.09, "alignment": "straddling (type I), with the lower conduction edge in Bi₂OS₂ and the higher valence edge in Bi₂OS₂"}, "standard_errors": {}, "definitions": {"valence_offset_eV": "The film's valence edge less the substrate's.", "conduction_offset_eV": "The film's conduction edge less the substrate's.", "work_of_separation_J_per_m2": "The energy to part the interface into two relaxed slabs, with the film still strained.", "shortest_distance_across_A": "The shortest distance between an atom of the substrate and one of the film.", "interface_dipole_eV": "How far joining raises the film's levels against the substrate's, from where a common vacuum level puts them."}, "search": ["the learned potential PET-MAD, with D3's dispersion, relaxed 32 placings, and has a work of separation of 0.47 J/m² for this one", "Bi₂OS₂ ends, before relaxing and in one cell of its face, in S, Bi at 0.4 Å, S at 2.9 Å", "BeO ends, before relaxing and in one cell of its face, in BeO, BeO at 0.8 Å, BeO at 2.3 Å"], "other_endings": [], "bonding": "shortest distance across 2.51 Å (Be–S, the film's atom first); contacts within 1.17 times their covalent radii and 0.7 Å of both atoms' shortest: none", "structure": {"cell_A": [[3.951, 3.951, 0.0], [-7.902, 3.951, 0.0], [0.0, 0.0, 56.0]], "symbols": "S Bi S Bi O O Bi S Bi S S Bi S Bi O O Bi S Bi S S Bi S Bi O O Bi S Bi S S Bi S Bi O O Bi S Bi S S Bi S Bi O O Bi S Bi S S Bi S Bi O O Bi S Bi S Be O Be O Be O Be O Be O Be O Be O Be O Be O Be O Be O Be O Be O Be O Be O Be O Be O Be O Be O Be O Be O Be O Be O Be O Be O Be O Be O Be O Be O Be O Be O Be O Be O Be O Be O Be O Be O Be O Be O Be O Be O Be O Be O Be O Be O Be O Be O Be O Be O Be O Be O Be O Be O Be O Be O Be O", "substrate_atoms": 60, "positions_from_the_learned_potential_A": [[-3.95, 5.93, 7.06], [-1.98, 3.95, 7.4], [-1.97, 3.95, 9.89], [-3.95, 5.93, 11.22], [-3.95, 3.95, 12.48], [-1.98, 5.93, 12.48], [-1.98, 3.95, 13.73], [-3.95, 5.93, 15.09], [-3.95, 5.93, 17.59], [-1.98, 3.95, 17.95], [-3.95, 5.93, 20.93], [-1.98, 3.95, 21.29], [-1.98, 3.95, 23.79], [-3.95, 5.93, 25.14], [-3.95, 3.95, 26.4], [-1.98, 5.93, 26.4], [-1.98, 3.95, 27.65], [-3.95, 5.92, 28.97], [-3.95, 5.74, 31.44], [-1.94, 3.97, 31.31], [0.0, 1.98, 7.06], [-5.93, 3.95, 7.4], [-5.93, 3.95, 9.89], [0.0, 1.98, 11.22], [0.0, 0.0, 12.48], [1.98, 1.98, 12.48], [-5.93, 3.95, 13.73], [0.0, 1.98, 15.09], [0.0, 1.98, 17.59], [-5.93, 3.95, 17.95], [0.0, 1.98, 20.93], [-5.93, 3.95, 21.29], [-5.93, 3.95, 23.79], [0.0, 1.98, 25.14], [0.0, 0.0, 26.4], [1.98, 1.98, 26.4], [-5.93, 3.95, 27.65], [0.06, 1.91, 28.99], [-0.06, 1.81, 31.51], [-6.21, 3.72, 32.05], [-3.95, 1.98, 7.06], [1.97, 3.95, 7.4], [1.98, 3.95, 9.89], [0.0, 5.93, 11.22], [0.0, 3.95, 12.48], [-1.98, 1.98, 12.48], [1.98, 3.95, 13.73], [0.0, 5.93, 15.09], [0.0, 5.93, 17.59], [1.98, 3.95, 17.95], [0.0, 5.93, 20.93], [1.98, 3.95, 21.29], [1.98, 3.95, 23.79], [0.0, 5.93, 25.14], [0.0, 3.95, 26.4], [-1.98, 1.98, 26.4], [1.98, 3.95, 27.65], [-3.99, 2.02, 28.92], [-0.01, 5.8, 31.41], [1.95, 4.0, 31.33], [-2.47, 5.26, 48.72], [-3.52, 6.3, 48.94], [-6.82, 3.68, 48.31], [-0.07, 0.88, 48.25], [-1.41, 6.17, 46.63], [-6.49, 3.35, 46.65], [-3.86, 6.65, 45.91], [2.9, 3.84, 45.92], [-2.39, 5.18, 44.35], [-3.53, 6.32, 44.34], [-6.83, 3.7, 43.58], [-0.07, 0.88, 43.6], [-1.4, 6.17, 42.03], [-6.49, 3.35, 42.02], [-3.87, 6.66, 41.26], [2.89, 3.85, 41.27], [-2.39, 5.18, 39.71], [-3.53, 6.32, 39.69], [-6.83, 3.7, 38.94], [-0.07, 0.88, 38.95], [-1.4, 6.16, 37.39], [-6.49, 3.35, 37.37], [-5.86, 4.68, 36.65], [0.92, 1.87, 36.65], [-2.38, 5.17, 34.98], [-3.51, 6.33, 35.0], [-6.86, 3.78, 34.33], [-0.07, 0.89, 34.33], [0.49, 2.3, 48.72], [-0.55, 3.34, 48.94], [0.09, 4.67, 48.31], [-1.06, 5.82, 48.25], [1.56, 3.21, 46.63], [0.43, 4.34, 46.65], [-0.9, 3.69, 45.91], [-2.04, 4.83, 45.92], [0.57, 2.22, 44.35], [-0.57, 3.35, 44.34], [0.08, 4.69, 43.58], [-1.06, 5.82, 43.6], [1.56, 3.2, 42.03], [0.42, 4.34, 42.02], [-0.91, 3.7, 41.26], [-2.05, 4.83, 41.27], [0.57, 2.22, 39.71], [-0.57, 3.35, 39.69], [0.08, 4.69, 38.94], [-1.06, 5.82, 38.95], [1.57, 3.19, 37.38], [0.43, 4.34, 37.37], [-2.89, 1.73, 36.68], [-4.02, 2.85, 36.64], [0.59, 2.19, 35.02], [-0.57, 3.34, 35.05], [0.01, 4.75, 34.62], [-1.03, 5.79, 34.35], [-4.45, 3.28, 48.72], [-5.49, 4.33, 48.94], [-4.85, 5.66, 48.31], [1.91, 2.86, 48.25], [-3.38, 4.2, 46.63], [-4.51, 5.33, 46.65], [-5.84, 4.68, 45.91], [0.92, 1.87, 45.92], [-4.36, 3.2, 44.35], [-5.5, 4.34, 44.34], [-4.86, 5.67, 43.58], [1.9, 2.86, 43.6], [-3.38, 4.19, 42.03], [-4.52, 5.33, 42.02], [-5.85, 4.69, 41.26], [0.92, 1.87, 41.27], [-4.36, 3.2, 39.71], [-5.5, 4.34, 39.69], [-4.86, 5.67, 38.94], [1.9, 2.86, 38.95], [-3.38, 4.19, 37.38], [-4.51, 5.33, 37.36], [-3.86, 6.68, 36.64], [2.9, 3.85, 36.63], [-4.36, 3.2, 35.01], [-5.5, 4.34, 35.05], [-4.94, 5.75, 34.62], [1.91, 2.83, 34.37], [2.47, 4.27, 48.72], [-2.53, 1.37, 48.94], [-1.88, 2.7, 48.31], [-3.03, 3.84, 48.25], [-0.42, 1.23, 46.63], [-1.55, 2.36, 46.65], [-2.88, 1.71, 45.91], [-4.02, 2.86, 45.92], [2.55, 4.19, 44.35], [-2.54, 1.38, 44.34], [-1.9, 2.71, 43.58], [-3.04, 3.85, 43.6], [-0.41, 1.23, 42.03], [-1.55, 2.37, 42.02], [-2.88, 1.72, 41.26], [-4.02, 2.86, 41.27], [2.55, 4.19, 39.71], [-2.54, 1.38, 39.69], [-1.9, 2.71, 38.94], [-3.04, 3.85, 38.95], [-0.41, 1.21, 37.39], [-1.55, 2.36, 37.37], [-0.92, 3.7, 36.68], [-2.05, 4.83, 36.64], [2.57, 4.18, 34.99], [-2.53, 1.37, 35.05], [-1.98, 2.79, 34.6], [-3.04, 3.83, 34.36]], "relaxed_positions_A": [[-3.95, 5.93, 7.06], [-1.98, 3.95, 7.4], [-1.97, 3.95, 9.89], [-3.95, 5.93, 11.22], [-3.95, 3.95, 12.48], [-1.98, 5.93, 12.48], [-1.98, 3.95, 13.73], [-3.95, 5.93, 15.09], [-3.95, 5.93, 17.59], [-1.98, 3.95, 17.95], [-3.95, 5.93, 20.93], [-1.98, 3.95, 21.29], [-1.98, 3.95, 23.79], [-3.95, 5.93, 25.14], [-3.95, 3.95, 26.4], [-1.98, 5.93, 26.4], [-1.98, 3.95, 27.65], [-3.97, 5.92, 29.01], [-3.97, 5.83, 31.47], [-1.97, 3.96, 31.48], [0.0, 1.98, 7.06], [-5.93, 3.95, 7.4], [-5.93, 3.95, 9.89], [0.0, 1.98, 11.22], [0.0, 0.0, 12.48], [1.98, 1.98, 12.48], [-5.93, 3.95, 13.73], [0.0, 1.98, 15.09], [0.0, 1.98, 17.59], [-5.93, 3.95, 17.95], [0.0, 1.98, 20.93], [-5.93, 3.95, 21.29], [-5.93, 3.95, 23.79], [0.0, 1.98, 25.14], [0.0, 0.0, 26.4], [1.98, 1.98, 26.4], [-5.93, 3.95, 27.65], [0.03, 1.92, 28.98], [-0.05, 1.88, 31.47], [-6.15, 3.8, 32.02], [-3.95, 1.98, 7.06], [1.97, 3.95, 7.4], [1.98, 3.95, 9.89], [0.0, 5.93, 11.22], [0.0, 3.95, 12.48], [-1.98, 1.98, 12.48], [1.98, 3.95, 13.73], [0.0, 5.93, 15.09], [0.0, 5.93, 17.59], [1.98, 3.95, 17.95], [0.0, 5.93, 20.93], [1.98, 3.95, 21.29], [1.98, 3.95, 23.79], [0.0, 5.93, 25.14], [0.0, 3.95, 26.4], [-1.98, 1.98, 26.4], [1.98, 3.95, 27.65], [-3.99, 2.01, 28.93], [-0.03, 5.86, 31.4], [1.92, 4.0, 31.54], [-2.45, 5.27, 48.81], [-3.5, 6.31, 49.03], [-6.8, 3.69, 48.4], [-0.05, 0.89, 48.34], [-1.39, 6.18, 46.72], [-6.47, 3.36, 46.74], [-3.85, 6.66, 46.0], [2.91, 3.85, 46.01], [-2.37, 5.19, 44.45], [-3.51, 6.32, 44.43], [-6.82, 3.7, 43.67], [-0.06, 0.89, 43.69], [-1.38, 6.17, 42.12], [-6.47, 3.36, 42.11], [-3.85, 6.67, 41.35], [2.91, 3.85, 41.37], [-2.37, 5.19, 39.8], [-3.51, 6.32, 39.79], [-6.82, 3.7, 39.03], [-0.06, 0.89, 39.04], [-1.38, 6.16, 37.47], [-6.47, 3.36, 37.46], [-5.85, 4.68, 36.73], [0.93, 1.87, 36.74], [-2.37, 5.18, 35.06], [-3.49, 6.34, 35.08], [-6.85, 3.79, 34.43], [-0.05, 0.9, 34.42], [0.51, 2.3, 48.81], [-0.54, 3.35, 49.03], [0.11, 4.68, 48.4], [-1.04, 5.83, 48.34], [1.57, 3.21, 46.72], [0.44, 4.34, 46.74], [-0.88, 3.69, 46.0], [-2.03, 4.84, 46.01], [0.59, 2.22, 44.45], [-0.55, 3.36, 44.43], [0.1, 4.69, 43.67], [-1.04, 5.83, 43.69], [1.58, 3.21, 42.12], [0.44, 4.35, 42.11], [-0.89, 3.7, 41.35], [-2.03, 4.84, 41.37], [0.59, 2.22, 39.8], [-0.55, 3.36, 39.79], [0.1, 4.69, 39.03], [-1.04, 5.83, 39.04], [1.59, 3.2, 37.46], [0.44, 4.34, 37.46], [-2.87, 1.73, 36.75], [-4.01, 2.86, 36.74], [0.6, 2.2, 35.09], [-0.55, 3.35, 35.13], [0.03, 4.75, 34.67], [-1.01, 5.8, 34.43], [-4.43, 3.29, 48.81], [-5.48, 4.33, 49.03], [-4.83, 5.66, 48.4], [1.92, 2.86, 48.34], [-3.36, 4.2, 46.72], [-4.5, 5.33, 46.74], [-5.82, 4.68, 46.0], [0.94, 1.88, 46.01], [-4.35, 3.21, 44.45], [-5.49, 4.35, 44.43], [-4.84, 5.68, 43.67], [1.92, 2.87, 43.69], [-3.36, 4.2, 42.12], [-4.5, 5.33, 42.11], [-5.83, 4.69, 41.35], [0.93, 1.88, 41.37], [-4.35, 3.21, 39.8], [-5.49, 4.35, 39.79], [-4.84, 5.68, 39.03], [1.92, 2.87, 39.04], [-3.36, 4.19, 37.46], [-4.5, 5.34, 37.45], [-3.84, 6.69, 36.72], [2.91, 3.86, 36.73], [-4.35, 3.2, 35.09], [-5.49, 4.34, 35.14], [-4.92, 5.75, 34.68], [1.93, 2.84, 34.47], [2.48, 4.28, 48.81], [-2.51, 1.37, 49.03], [-1.87, 2.7, 48.4], [-3.01, 3.85, 48.34], [-0.4, 1.24, 46.72], [-1.53, 2.37, 46.74], [-2.86, 1.72, 46.0], [-4.0, 2.86, 46.01], [2.57, 4.2, 44.45], [-2.52, 1.38, 44.43], [-1.88, 2.72, 43.67], [-3.02, 3.85, 43.69], [-0.4, 1.23, 42.12], [-1.54, 2.37, 42.11], [-2.87, 1.73, 41.35], [-4.01, 2.87, 41.37], [2.57, 4.2, 39.8], [-2.52, 1.38, 39.79], [-1.88, 2.72, 39.03], [-3.02, 3.85, 39.04], [-0.39, 1.22, 37.47], [-1.54, 2.37, 37.46], [-0.9, 3.71, 36.75], [-2.03, 4.84, 36.73], [2.59, 4.18, 35.06], [-2.52, 1.38, 35.13], [-1.97, 2.8, 34.64], [-3.03, 3.84, 34.47]], "largest_force_eV_per_A": 0.06}, "notes_on_the_results": {"warnings": ["The comparison with measurements had no search of the whole zone, and took every spin–orbit shift from r²SCAN, so it doesn't test how the edges of Bi₂OS₂ are found here."]}, "run_times": ["structure search with the learned potential PET-MAD and D3 (172 atoms): 318 s on 16 vCPUs (Intel Xeon).", "r²SCAN+rVV10 potentials and edges of a bulk crystal in our DFT code, 2 runs (4 to 10 atoms): 3 to 5 s each on 16 vCPUs (AMD EPYC).", "HSE06 band edges of a bulk crystal in our DFT code, 2 runs (4 to 10 atoms): 4 to 9 s each on 16 vCPUs (AMD EPYC).", "r²SCAN+rVV10 relaxation of a slab in our DFT code, 3 runs (60 to 172 atoms): 56 to 326 s each on 16 vCPUs (AMD EPYC, Intel Xeon).", "r²SCAN+rVV10 single point of a slab in our DFT code, 3 runs (60 to 172 atoms): 35 to 174 s each on 16 vCPUs (AMD EPYC).", "HSE06 band edges of Bi₂OS₂, at listed points and over the zone, in our DFT code (10 atoms): 23 s on 16 vCPUs (Intel Xeon).", "HSE06 band edges of Bi₂OS₂ over the zone, without and with spin–orbit coupling, each started from r²SCAN, in our DFT code (10 atoms): 63 s on 16 vCPUs (Intel Xeon).", "HSE06 band edges of BeO, at listed points and over the zone, in our DFT code (4 atoms): 6 s on 16 vCPUs (AMD EPYC)."]}